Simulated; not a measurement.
{"formula": "LaIn7", "space_group": "Fm-3m", "property": "plasma frequency and Fermi velocity", "method": {"name": "r²SCAN", "program": "The DFT code and BoltzTraP2 26.3.1", "known_error": "In our tests on 28 metals, its plasma frequencies missed the measured ones by 13% in the median and were mostly too high, most of all in the magnets Fe and FeSn, at 1.7 and 2.6 times the measured."}, "notes": ["BoltzTraP2 interpolated the bands from 1540 irreducible k-points. The sums over the Fermi surface are at 300 K, without spin–orbit coupling. The plasma frequency is Drude's, unscreened. All electrons are taken to have one mean free path λ, which isn't calculated. Correlations that make electrons heavier are left out."], "values": {"plasma_frequency_eV": 5.97, "rms_fermi_velocity_1e5_m_per_s": 8.38, "resistivity_times_mean_free_path_1e-16_ohm_m2": 12.8}, "structure": {"cell": {"a": 9.539}, "sites": [["La", "4a", 0, 0, 0], ["In", "4b", 0.5, 0.5, 0.5], ["In", "24d", 0, 0.25, 0.25]], "relaxed_in": "r²SCAN", "starting_structure": "a guess, made by putting other elements into a known structure and scaling its cell"}, "ground_state": {"method": "r²SCAN", "program": "dft", "energy_above_hull_meV_per_atom": 61, "magnetic_order": "none"}, "notes_on_the_results": {"notes": ["On their own k-mesh, these sums have 0.53 states per eV and atom at the Fermi level."]}, "run_times": {"this_property": ["r²SCAN single point with band energies, 3 runs (8 atoms, 6×6×6 k-mesh): from 7 s (bands at 20 k-points) to 19 s (bands at 104 k-points) on 4 vCPUs (AMD EPYC), summing to 35 s.", "r²SCAN single point with band energies, 8 runs (8 atoms, 6×6×6 k-mesh): from 8 s (bands at 220 k-points) to 31 s (bands at 1,540 k-points) on 16 vCPUs, summing to 2.0 min.", "BoltzTraP2, band interpolation and Boltzmann transport, 6 runs (8 atoms): from 13 s (4 bands, 20 irreducible k-points) to 54 s (6 bands, 1,540 irreducible k-points) on 4 vCPUs (AMD EPYC), summing to 2.1 min.", "Together these used 43 vCPU-minutes."]}}